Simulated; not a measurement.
{"series": "Pairs of La on a site of Hf with a defect between the sites in monoclinic HfO2, at the charge -2", "what_changes": "the partner", "about": "These values are gathered from the members' own records, and the series may have further members that aren't given here. A pair of members is compared in the methods that have both. The methods disagree on it if two put it in opposite orders, each by more than any stated margin, and it's otherwise too close to tell if one is within that margin. Signs are counted likewise. A percentage is null where the mean size is within the margin. Agreement between methods doesn't show that they're right.", "quantities": [{"quantity": "the relaxation volume with the Fermi level tied to the valence band's edge, in Å³", "methods_and_checks": ["Plane-wave PAW DFT, from supercells' stresses, with each method on its own lattice. Against measurements, and as a share of their mean size, HSE06 missed the volumes of 12 dopants in Si, Ge, GaAs and diamond by 20% on average, the pressure shifts of 16 levels in Si, Ge, GaAs and InP by 19%, and the traceless dipoles of 6 defects in Si and diamond by 26%, with every clear sign right. Most of those levels' shifts are largely the band's own. No other host was checked, and so no oxide or nitride."], "members": [{"member": "an interstitial F", "HSE06": 16.7, "DD-r²SCAN": 19.3, "r²SCAN": 19.2}, {"member": "an interstitial H", "HSE06": 15.0, "DD-r²SCAN": 17.1, "r²SCAN": 17.0}], "agreement": {"margin": 0.7, "all methods": {"on_each_member's_sign": {"agree": 2, "disagree": 0}, "on_each_pair's_order": {"agree": 1, "disagree": 0}}, "DD-r²SCAN against HSE06": {"on_each_member's_sign": {"agree": 2, "disagree": 0}, "on_each_pair's_order": {"agree": 1, "disagree": 0}, "mean_difference": 2.35, "mean_absolute_difference_as_percent_of_the_mean_size": 14.8, "mean_absolute_difference_in_changes_between_members_as_percent_of_their_mean_size": 29.4}, "r²SCAN against HSE06": {"on_each_member's_sign": {"agree": 2, "disagree": 0}, "on_each_pair's_order": {"agree": 1, "disagree": 0}, "mean_difference": 2.25, "mean_absolute_difference_as_percent_of_the_mean_size": 14.2, "mean_absolute_difference_in_changes_between_members_as_percent_of_their_mean_size": 29.4}}}]}